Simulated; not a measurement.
{"material": "I4₁/amd Zr₉S₂(110) on Fm-3m CaF₂(110)", "family": "metals on semiconductors and insulators", "design": {"substrate": "CaF2", "film": "Zr9S2", "fit": 1}, "method": "One abrupt interface between two stoichiometric slabs in vacuum, at 0 K, with the film strained to the substrate. Indices are on the axes of each space group's standard setting. Each crystal was relaxed beforehand in r²SCAN+rVV10 in VASP. The learned potential PET-MAD ranked its faces and endings, and with D3 chose the arrangement, and but for magnetic metals and some other magnets set the film's thinning and inner displacements and each slab's far face, which DFT holds as they are. r²SCAN+rVV10 in our DFT code (PAW, 480 eV, dipole correction) relaxed up to 6 Å on each side of the interface, and the same atoms of each slab alone, for up to three pairs of endings. The values are those of the pair with the highest work of separation less the cost of its two cuts, which is the potential's less what the bare slabs gain in DFT. Band edges are those of the unstrained bulk crystals in HSE06, plus any spin–orbit shift from r²SCAN in VASP, lined up by the atoms' potentials in each slab's middle, and followed to the interface along any field there.", "check_against_measurements": {"summary": "The barriers were compared with published measurements on 249 pairs, whatever face was measured and with a pair's two barriers related by its measured gap, and were 0.45 eV off for electrons and 0.53 for holes (root mean square), with the largest misses on wide gaps. Their differences between two substrates under one metal beat predicting none, though for electrons only narrowly without the gaps of over 5 eV, but those between two metals on one substrate didn't: they were 0.44 eV off against 0.38, though 70% of those measured at 0.2 eV or more had the right sign. The works were compared with those of 62 pairs, mostly from liquid drops on ceramics or glass and then raised by 28% (the median by which the solid metals' calculated surface energies exceed their liquids' measured surface tensions), and were 0.76 J/m² too high on average, most of all on nitrides, SiC and diamond, and their differences were worse than predicting none (1.04 against 0.54 J/m²). The dipole is unchecked. Where two metals' barriers were calculated to differ by 0.65 eV or more, the measured difference was typically a third of that, so a ranking of metals is the calculation's, and may not hold in real contacts. The 25 electron barriers that were calculated at 0.6 eV or less, with 1.5 eV or more for holes, were 0.5 eV too low on average. About a fifth of the library was added after this comparison: most of its magnets, ordered alloys and semimetals, every crystal of over 24 atoms, and those with Pr, Nd or a noble gas. Eleven electron barriers with those metals, seven of them Cr's, were then 0.77 eV off, or 0.43 without Cr on BN, which was 2.2 eV too low. Three more were stopped unfinished.", "properties": {"electron barrier": {"bar": "missed, with an error in a change of substrate of 0.63 eV, against a bar of 0.40 and 1.31 for predicting no change", "least_change_taken_as_resolved": "0.65 eV"}, "hole barrier": {"bar": "missed, with an error in a change of substrate of 0.80 eV, against a bar of 0.40 and 1.71 for predicting no change", "least_change_taken_as_resolved": "0.8 eV"}}, "failed": {"a barrier's change between two metals on one substrate": "an error of 0.44 eV, against a bar of 0.40 and 0.38 for predicting no change", "work of separation": "an error in a change of 1.04 J/m², against a bar of 0.45 and 0.54 for predicting no change"}}, "known_limit": "Against measurements of liquid metals on crystals with a gap, this method's works of separation did worse than predicting no change. They are those of ideal, clean faces, and can be many times the measured ones, above all on diamond, SiC and nitrides. Our DFT code often warns that a k-mesh, which is shifted off Γ, lacks the crystal's symmetry. For 107 bulk crystals with that warning, the HSE06 gaps were within 0.1 eV of VASP's. Its effect on the slabs is untested.", "warnings": ["Only those faces of Zr₉S₂ that have small cells were tried, so it may have one of lower energy.", "Nothing tests how far the two crystals would react in time, or whether this interface could be grown. Other faces, endings or oxygen contents can give very different values."], "substrate": {"formula": "CaF2", "space_group": "Fm-3m", "lattice_lengths_A": [5.427, 5.427, 5.427], "face": "(110)", "cells_in_the_ending": 1, "outer_planes_before_relaxing": "CaF₂, CaF₂ at 1.9 Å", "on_the_relaxed_bare_face": "each element's outermost atom lies at a depth of 0.0 Å for F and 0.2 Å for Ca", "hse06_gap_eV": 9.49, "r2scan_rvv10_gap_without_spin_orbit_coupling_eV": 7.94, "spin_orbit_coupling_included": false, "bare_ionisation_energy_eV": 8.78, "bare_electron_affinity_eV": -0.71}, "film": {"formula": "Zr9S2", "space_group": "I4_1/amd", "lattice_lengths_A": [9.785, 9.785, 19.189], "face": "(110)", "cells_in_the_ending": 1, "outer_planes_before_relaxing": "Zr₄, Zr₂ at 0.5 Å, Zr₂ at 0.9 Å, Zr₄ at 1.3 Å", "on_the_relaxed_bare_face": "each element's outermost atom lies at a depth of 0.0 Å for Zr and 2.2 Å for S", "note": "The lattice lengths are the unstrained crystal's, and the bare levels the strained film's.", "bare_work_function_eV": 3.46}, "fit": "1 cell of Zr₉S₂(110) on 6 of CaF₂(110), with [1-11] along [1-1-4], in 124.9 Å² and 268 atoms; the film is strained by −2.0% and −3.9% in the plane and +2.5% along its normal", "values": {"electron_barrier_eV": 2.1, "hole_barrier_eV": 7.39, "work_of_separation_J_per_m2": 1.21, "shortest_distance_across_A": 2.21, "interface_dipole_eV": 2.07}, "standard_errors": {}, "definitions": {"electron_barrier_eV": "The substrate's conduction edge less the Fermi level.", "hole_barrier_eV": "The Fermi level less the substrate's valence edge.", "work_of_separation_J_per_m2": "The energy to part the interface into two relaxed slabs, with the film still strained.", "shortest_distance_across_A": "The shortest distance between an atom of the substrate and one of the film.", "interface_dipole_eV": "How far joining raises the film's levels against the substrate's, from where a common vacuum level puts them."}, "search": ["the learned potential PET-MAD, with D3's dispersion, relaxed 48 placings of 3 pairs of endings, and has a work of separation of 1.55 J/m² for this one", "CaF₂ ends, before relaxing and in one cell of its face, in CaF₂, CaF₂ at 1.9 Å", "Zr₉S₂ ends, before relaxing and in one cell of its face, in Zr₄, Zr₂ at 0.5 Å, Zr₂ at 0.9 Å, Zr₄ at 1.3 Å"], "other_endings": ["in the same DFT with Zr₉S₂ ending in Zr₂S, Zr₂S₂ at 0.5 Å, Zr₂S at 0.9 Å, Zr₄ at 1.6 Å, which ranks 0.30 J/m² behind: electron barrier 2.02 eV, hole barrier 7.47 eV, dipole +1.91 eV and work of separation 0.90 J/m², with a bare work function of 3.22 eV for Zr₉S₂ and Zr–F nearest across (its joined cell's furthest atom, of F, moved 2.11 Å; less sure, for a rearranged joined cell and the start of a reaction or of mixing)", "in the same DFT with Zr₉S₂ ending in Zr₂, Zr₄ at 0.8 Å, Zr₂S at 1.5 Å, Zr₂S₂ at 1.9 Å, which ranks 0.37 J/m² behind: electron barrier 2.15 eV, hole barrier 7.34 eV, dipole +2.13 eV and work of separation 0.80 J/m², with a bare work function of 3.57 eV for Zr₉S₂ and Zr–F nearest across (its joined cell's furthest atom, of F, moved 1.14 Å; less sure, for the start of a reaction or of mixing)"], "bonding": "shortest distance across 2.21 Å (Zr–F, the film's atom first); contacts within 1.17 times their covalent radii and 0.7 Å of both atoms' shortest: Zr–F 8.0 per nm² at 2.21–2.34 Å, Zr–Ca 4.8 per nm² at 3.49–3.94 Å", "structure": {"cell_A": [[3.837, 10.854, 0.0], [-11.512, 0.0, 0.0], [0.0, 0.0, 46.08]], "symbols": "Ca F F Ca F F Ca F F Ca F F Ca F F Ca F F Ca F F Ca F F Ca F F Ca F F Ca F F Ca F F Ca F F Ca F F Ca F F Ca F F Ca F F Ca F F Ca F F Ca F F Ca F F Ca F F Ca F F Ca F F Ca F F Ca F F Ca F F Ca F F Ca F F Ca F F Ca F F Ca F F Ca F F Ca F F Ca F F Ca F F Ca F F Ca F F Ca F F Ca F F Ca F F Ca F F Ca F F Ca F F Ca F F Ca F F Ca F F Ca F F Ca F F Ca F F Ca F F Ca F F Ca F F Ca F F Ca F F Ca F F Ca F F Ca F F Ca F F Ca F F Zr Zr S Zr Zr S S S Zr Zr Zr Zr Zr Zr Zr Zr Zr Zr Zr Zr Zr Zr Zr Zr S Zr Zr S S S Zr Zr Zr Zr Zr Zr Zr Zr Zr Zr Zr Zr Zr Zr Zr Zr S Zr Zr S S S Zr Zr Zr Zr Zr Zr Zr Zr Zr Zr Zr Zr Zr Zr Zr Zr S Zr Zr S S S Zr Zr Zr Zr Zr Zr Zr Zr Zr Zr Zr Zr Zr Zr", "substrate_atoms": 180, "positions_from_the_learned_potential_A": [[-5.75, 2.71, 6.91], [-7.67, 4.0, 6.73], [-7.67, 1.43, 6.72], [-3.84, 10.85, 8.58], [-5.75, 1.35, 8.69], [-5.75, 4.08, 8.69], [-5.76, 2.71, 10.61], [-7.67, 4.07, 10.57], [-7.67, 1.35, 10.57], [-7.67, 0.0, 12.5], [-5.76, 1.36, 12.5], [-5.76, 4.07, 12.5], [-5.76, 2.71, 14.42], [-7.67, 4.07, 14.42], [-7.67, 1.36, 14.42], [-7.67, 0.0, 16.34], [-5.76, 1.36, 16.34], [-5.76, 4.07, 16.34], [-5.76, 2.71, 18.26], [-7.67, 4.07, 18.26], [-7.67, 1.36, 18.26], [-7.64, 0.0, 20.12], [-5.7, 1.36, 20.25], [-5.77, 4.08, 20.23], [-5.75, 2.73, 22.07], [-7.74, 4.09, 22.15], [-7.61, 1.34, 22.15], [-7.46, 0.02, 24.05], [-5.65, 1.48, 24.15], [-5.83, 4.02, 24.01], [-5.75, 8.14, 6.91], [-7.67, 9.43, 6.73], [-7.67, 6.85, 6.72], [-7.67, 5.43, 8.58], [-5.75, 6.78, 8.69], [-5.75, 9.5, 8.69], [-5.76, 8.14, 10.61], [-7.67, 9.5, 10.57], [-7.67, 6.78, 10.57], [-7.67, 5.43, 12.5], [-5.76, 6.78, 12.5], [-5.76, 9.5, 12.5], [-5.76, 8.14, 14.42], [-7.67, 9.5, 14.42], [-7.67, 6.78, 14.42], [-7.67, 5.43, 16.34], [-5.76, 6.78, 16.34], [-5.76, 9.5, 16.34], [-5.76, 8.14, 18.26], [-7.67, 9.5, 18.26], [-7.67, 6.78, 18.26], [-7.71, 5.43, 20.12], [-5.84, 6.79, 20.24], [-5.68, 9.49, 20.23], [-5.75, 8.14, 22.07], [-7.56, 9.49, 22.06], [-7.74, 6.85, 22.33], [-7.88, 5.4, 24.05], [-5.79, 6.57, 24.37], [-5.71, 9.7, 24.37], [-1.92, 2.71, 6.91], [-3.83, 4.0, 6.73], [-3.83, 1.43, 6.72], [0.0, 10.85, 8.58], [-1.92, 1.35, 8.69], [-1.92, 4.08, 8.69], [-1.92, 2.71, 10.61], [-3.84, 4.07, 10.57], [-3.84, 1.35, 10.57], [-3.84, 0.0, 12.5], [-1.92, 1.36, 12.5], [-1.92, 4.07, 12.5], [-1.92, 2.71, 14.42], [-3.84, 4.07, 14.42], [-3.84, 1.36, 14.42], [-3.84, 0.0, 16.34], [-1.92, 1.36, 16.34], [-1.92, 4.07, 16.34], [-1.92, 2.71, 18.26], [-3.84, 4.07, 18.26], [-3.84, 1.36, 18.26], [-0.01, 10.83, 20.14], [-1.93, 1.35, 20.19], [-1.9, 4.08, 20.19], [-1.92, 2.72, 21.98], [-3.79, 4.07, 22.1], [-3.71, 1.39, 22.29], [-3.6, 0.2, 24.23], [-1.5, 1.45, 24.6], [-2.33, 3.96, 24.6], [-1.92, 8.14, 6.91], [-3.83, 9.43, 6.73], [-3.83, 6.85, 6.72], [-3.84, 5.43, 8.58], [-1.92, 6.78, 8.69], [-1.92, 9.5, 8.69], [-1.92, 8.14, 10.61], [-3.84, 9.5, 10.57], [-3.84, 6.78, 10.57], [-3.84, 5.43, 12.5], [-1.92, 6.78, 12.5], [-1.92, 9.5, 12.5], [-1.92, 8.14, 14.42], [-3.84, 9.5, 14.42], [-3.84, 6.78, 14.42], [-3.84, 5.43, 16.34], [-1.92, 6.78, 16.34], [-1.92, 9.5, 16.34], [-1.92, 8.14, 18.26], [-3.84, 9.5, 18.26], [-3.84, 6.78, 18.26], [-3.85, 5.44, 20.08], [-1.92, 6.77, 20.24], [-1.94, 9.48, 20.23], [-1.85, 8.08, 22.1], [-3.77, 9.44, 22.32], [-3.95, 6.79, 22.06], [-3.85, 5.46, 23.84], [-1.95, 6.57, 23.8], [-1.6, 9.57, 24.47], [-9.59, 2.71, 6.91], [0.0, 4.0, 6.73], [0.0, 1.43, 6.72], [-7.67, 10.85, 8.58], [-9.59, 1.35, 8.69], [-9.59, 4.08, 8.69], [-9.59, 2.71, 10.61], [0.0, 4.07, 10.57], [0.0, 1.35, 10.57], [0.0, 0.0, 12.5], [-9.59, 1.36, 12.5], [-9.59, 4.07, 12.5], [-9.59, 2.71, 14.42], [0.0, 4.07, 14.42], [0.0, 1.36, 14.42], [-11.51, 0.0, 16.34], [-9.59, 1.36, 16.34], [-9.59, 4.07, 16.34], [-9.59, 2.71, 18.26], [0.0, 4.07, 18.26], [0.0, 1.36, 18.26], [-7.66, 10.85, 20.08], [-9.58, 1.35, 20.23], [-9.65, 4.07, 20.25], [-9.6, 2.71, 22.07], [-0.12, 4.04, 22.29], [-0.05, 1.36, 22.1], [-7.66, 10.82, 23.84], [-9.53, 1.4, 24.01], [-9.69, 3.94, 24.15], [1.92, 8.14, 6.91], [0.0, 9.43, 6.73], [0.0, 6.85, 6.72], [0.0, 5.43, 8.58], [1.92, 6.78, 8.69], [1.92, 9.5, 8.69], [1.92, 8.14, 10.61], [0.0, 9.5, 10.57], [0.0, 6.78, 10.57], [0.0, 5.43, 12.5], [1.92, 6.78, 12.5], [1.92, 9.5, 12.5], [1.92, 8.14, 14.42], [0.0, 9.5, 14.42], [0.0, 6.78, 14.42], [0.0, 5.43, 16.34], [1.92, 6.78, 16.34], [1.92, 9.5, 16.34], [1.92, 8.14, 18.26], [0.0, 9.5, 18.26], [-0.0, 6.78, 18.26], [0.01, 5.46, 20.14], [1.95, 6.8, 20.22], [1.91, 9.51, 20.24], [1.85, 8.2, 22.1], [-0.1, 9.55, 22.19], [0.1, 6.74, 22.17], [-0.24, 5.2, 24.24], [1.59, 6.7, 24.46], [1.96, 9.69, 23.81], [-0.04, 4.32, 39.36], [-3.79, 1.11, 39.35], [-5.75, 8.14, 39.33], [-1.76, 6.76, 38.94], [1.77, 9.51, 38.94], [-9.2, 5.16, 39.19], [-6.14, 0.27, 39.19], [-1.91, 2.71, 38.74], [-3.56, 9.02, 38.54], [-7.95, 7.27, 38.55], [-6.99, 4.2, 37.92], [-8.35, 1.22, 37.92], [0.17, 1.59, 37.68], [-3.99, 3.85, 37.68], [-0.69, 9.52, 37.53], [0.71, 6.76, 37.53], [-5.16, 6.68, 37.16], [-6.34, 9.6, 37.16], [-9.73, 3.97, 36.71], [-5.61, 1.46, 36.72], [-2.52, 1.09, 36.61], [-1.31, 4.34, 36.61], [-2.2, 7.19, 36.06], [2.2, 9.1, 36.06], [-7.67, 2.71, 35.82], [-3.72, 9.63, 35.6], [-7.79, 6.65, 35.6], [-0.19, 0.25, 35.51], [-3.64, 5.17, 35.51], [-0.0, 8.14, 35.24], [-9.33, 0.99, 35.03], [-6.02, 4.44, 35.03], [-3.61, 2.68, 34.46], [-0.22, 2.75, 34.46], [0.46, 5.76, 34.31], [-0.44, 10.53, 34.31], [-6.85, 9.16, 33.99], [-4.65, 7.12, 33.98], [-6.57, 1.69, 33.55], [-8.77, 3.73, 33.55], [-2.35, 5.11, 33.23], [-1.48, 0.32, 33.23], [1.69, 8.17, 33.05], [-1.69, 8.11, 33.06], [-4.13, 9.88, 32.5], [-7.39, 6.39, 32.51], [-1.92, 2.71, 32.29], [-9.78, 1.22, 32.0], [-5.57, 4.2, 32.0], [-1.74, 10.59, 32.0], [1.74, 5.69, 32.0], [-5.76, 8.14, 31.69], [0.28, 3.66, 31.45], [-4.12, 1.77, 31.45], [0.58, 9.74, 30.93], [-0.58, 6.54, 30.93], [-3.63, 6.89, 30.82], [-7.88, 9.38, 30.82], [-8.22, 4.11, 30.46], [-7.12, 1.31, 30.46], [-1.43, 1.31, 29.96], [-2.4, 4.11, 29.96], [-2.12, 9.29, 29.72], [2.12, 6.98, 29.72], [-6.32, 6.52, 29.6], [-5.19, 9.75, 29.6], [-9.92, 1.84, 28.96], [-5.43, 3.58, 28.96], [0.0, 8.14, 28.76], [0.2, 4.25, 28.05], [-4.04, 1.17, 28.05], [-4.0, 5.65, 28.5], [-7.5, 10.62, 28.5], [-7.67, 2.71, 28.17], [-1.63, 6.43, 27.9], [1.63, 9.85, 27.9], [-7.46, 8.14, 27.57], [-4.05, 8.14, 27.58], [-7.15, 0.32, 27.57], [-8.19, 5.1, 27.57], [-3.01, 3.89, 26.75], [-0.82, 1.54, 26.74], [1.24, 7.15, 26.57], [-1.24, 9.13, 26.58], [-5.9, 10.38, 26.49], [-5.6, 5.88, 26.49], [-6.03, 2.84, 25.97], [-9.32, 2.58, 25.97]], "relaxed_positions_A": [[-5.75, 2.71, 6.91], [-7.67, 4.0, 6.73], [-7.67, 1.43, 6.72], [-3.84, 10.85, 8.58], [-5.75, 1.35, 8.69], [-5.75, 4.08, 8.69], [-5.76, 2.71, 10.61], [-7.67, 4.07, 10.57], [-7.67, 1.35, 10.57], [-7.67, 0.0, 12.5], [-5.76, 1.36, 12.5], [-5.76, 4.07, 12.5], [-5.76, 2.71, 14.42], [-7.67, 4.07, 14.42], [-7.67, 1.36, 14.42], [-7.67, 0.0, 16.34], [-5.76, 1.36, 16.34], [-5.76, 4.07, 16.34], [-5.76, 2.71, 18.26], [-7.67, 4.07, 18.26], [-7.67, 1.36, 18.26], [-7.65, -0.03, 20.18], [-5.71, 1.36, 20.19], [-5.77, 4.09, 20.16], [-5.75, 2.72, 22.05], [-7.73, 4.08, 22.06], [-7.62, 1.35, 22.06], [-7.43, -0.0, 23.99], [-5.67, 1.49, 24.03], [-5.83, 4.03, 23.91], [-5.75, 8.14, 6.91], [-7.67, 9.43, 6.73], [-7.67, 6.85, 6.72], [-7.67, 5.43, 8.58], [-5.75, 6.78, 8.69], [-5.75, 9.5, 8.69], [-5.76, 8.14, 10.61], [-7.67, 9.5, 10.57], [-7.67, 6.78, 10.57], [-7.67, 5.43, 12.5], [-5.76, 6.78, 12.5], [-5.76, 9.5, 12.5], [-5.76, 8.14, 14.42], [-7.67, 9.5, 14.42], [-7.67, 6.78, 14.42], [-7.67, 5.43, 16.34], [-5.76, 6.78, 16.34], [-5.76, 9.5, 16.34], [-5.76, 8.14, 18.26], [-7.67, 9.5, 18.26], [-7.67, 6.78, 18.26], [-7.7, 5.45, 20.18], [-5.82, 6.8, 20.2], [-5.69, 9.48, 20.2], [-5.76, 8.14, 22.19], [-7.58, 9.45, 22.0], [-7.76, 6.82, 22.2], [-7.92, 5.43, 23.99], [-5.81, 6.6, 24.16], [-5.71, 9.68, 24.16], [-1.92, 2.71, 6.91], [-3.83, 4.0, 6.73], [-3.83, 1.43, 6.72], [0.0, 10.85, 8.58], [-1.92, 1.35, 8.69], [-1.92, 4.08, 8.69], [-1.92, 2.71, 10.61], [-3.84, 4.07, 10.57], [-3.84, 1.35, 10.57], [-3.84, 0.0, 12.5], [-1.92, 1.36, 12.5], [-1.92, 4.07, 12.5], [-1.92, 2.71, 14.42], [-3.84, 4.07, 14.42], [-3.84, 1.36, 14.42], [-3.84, 0.0, 16.34], [-1.92, 1.36, 16.34], [-1.92, 4.07, 16.34], [-1.92, 2.71, 18.26], [-3.84, 4.07, 18.26], [-3.84, 1.36, 18.26], [0.01, 10.84, 20.2], [-1.93, 1.36, 20.18], [-1.9, 4.06, 20.18], [-1.92, 2.71, 22.1], [-3.81, 4.06, 22.02], [-3.73, 1.37, 22.24], [-3.61, 0.31, 24.34], [-1.46, 1.52, 24.42], [-2.38, 3.9, 24.42], [-1.92, 8.14, 6.91], [-3.83, 9.43, 6.73], [-3.83, 6.85, 6.72], [-3.84, 5.43, 8.58], [-1.92, 6.78, 8.69], [-1.92, 9.5, 8.69], [-1.92, 8.14, 10.61], [-3.84, 9.5, 10.57], [-3.84, 6.78, 10.57], [-3.84, 5.43, 12.5], [-1.92, 6.78, 12.5], [-1.92, 9.5, 12.5], [-1.92, 8.14, 14.42], [-3.84, 9.5, 14.42], [-3.84, 6.78, 14.42], [-3.84, 5.43, 16.34], [-1.92, 6.78, 16.34], [-1.92, 9.5, 16.34], [-1.92, 8.14, 18.26], [-3.84, 9.5, 18.26], [-3.84, 6.78, 18.26], [-3.85, 5.44, 20.13], [-1.93, 6.77, 20.17], [-1.95, 9.49, 20.15], [-1.83, 8.09, 22.11], [-3.75, 9.46, 22.2], [-3.93, 6.83, 22.0], [-3.84, 5.47, 23.78], [-1.87, 6.44, 23.62], [-1.58, 9.53, 24.28], [-9.59, 2.71, 6.91], [0.0, 4.0, 6.73], [0.0, 1.43, 6.72], [-7.67, 10.85, 8.58], [-9.59, 1.35, 8.69], [-9.59, 4.08, 8.69], [-9.59, 2.71, 10.61], [0.0, 4.07, 10.57], [0.0, 1.35, 10.57], [0.0, 0.0, 12.5], [-9.59, 1.36, 12.5], [-9.59, 4.07, 12.5], [-9.59, 2.71, 14.42], [0.0, 4.07, 14.42], [0.0, 1.36, 14.42], [-11.51, 0.0, 16.34], [-9.59, 1.36, 16.34], [-9.59, 4.07, 16.34], [-9.59, 2.71, 18.26], [0.0, 4.07, 18.26], [0.0, 1.36, 18.26], [-7.67, 10.84, 20.13], [-9.58, 1.34, 20.16], [-9.64, 4.07, 20.19], [-9.6, 2.71, 22.05], [-0.11, 4.06, 22.24], [-0.03, 1.37, 22.02], [-7.67, 10.81, 23.78], [-9.52, 1.39, 23.91], [-9.68, 3.93, 24.04], [1.92, 8.14, 6.91], [0.0, 9.43, 6.73], [0.0, 6.85, 6.72], [0.0, 5.43, 8.58], [1.92, 6.78, 8.69], [1.92, 9.5, 8.69], [1.92, 8.14, 10.61], [0.0, 9.5, 10.57], [0.0, 6.78, 10.57], [0.0, 5.43, 12.5], [1.92, 6.78, 12.5], [1.92, 9.5, 12.5], [1.92, 8.14, 14.42], [0.0, 9.5, 14.42], [0.0, 6.78, 14.42], [0.0, 5.43, 16.34], [1.92, 6.78, 16.34], [1.92, 9.5, 16.34], [1.92, 8.14, 18.26], [0.0, 9.5, 18.26], [0.0, 6.78, 18.26], [-0.01, 5.44, 20.2], [1.95, 6.79, 20.14], [1.93, 9.51, 20.17], [1.83, 8.19, 22.11], [-0.09, 9.49, 22.0], [0.09, 6.8, 21.99], [-0.23, 5.1, 24.35], [1.57, 6.75, 24.28], [1.88, 9.83, 23.63], [-0.04, 4.32, 39.28], [-3.8, 1.11, 39.28], [-5.75, 8.14, 39.25], [-1.76, 6.76, 38.86], [1.77, 9.51, 38.86], [-9.2, 5.16, 39.12], [-6.14, 0.27, 39.11], [-1.92, 2.71, 38.66], [-3.56, 9.02, 38.46], [-7.95, 7.27, 38.47], [-7.0, 4.2, 37.84], [-8.35, 1.22, 37.84], [0.17, 1.58, 37.6], [-4.0, 3.84, 37.61], [-0.7, 9.52, 37.45], [0.7, 6.75, 37.45], [-5.17, 6.68, 37.08], [-6.35, 9.6, 37.08], [-9.74, 3.97, 36.64], [-5.61, 1.46, 36.64], [-2.52, 1.09, 36.54], [-1.32, 4.34, 36.54], [-2.2, 7.18, 35.98], [2.19, 9.1, 35.98], [-7.68, 2.71, 35.74], [-3.73, 9.62, 35.52], [-7.79, 6.65, 35.53], [-0.2, 0.25, 35.43], [-3.65, 5.17, 35.43], [-0.0, 8.14, 35.16], [-9.33, 0.99, 34.95], [-6.02, 4.44, 34.95], [-3.61, 2.68, 34.38], [-0.23, 2.75, 34.39], [0.46, 5.75, 34.23], [-0.44, 10.53, 34.23], [-6.85, 9.16, 33.91], [-4.66, 7.12, 33.91], [-6.57, 1.69, 33.48], [-8.77, 3.73, 33.47], [-2.35, 5.11, 33.15], [-1.48, 0.31, 33.15], [1.69, 8.17, 32.97], [-1.69, 8.11, 32.98], [-4.13, 9.88, 32.42], [-7.39, 6.39, 32.43], [-1.92, 2.71, 32.21], [-9.78, 1.22, 31.92], [-5.57, 4.2, 31.92], [-1.74, 10.59, 31.92], [1.74, 5.69, 31.92], [-5.76, 8.13, 31.62], [0.29, 3.65, 31.35], [-4.13, 1.77, 31.35], [0.58, 9.73, 30.85], [-0.59, 6.54, 30.85], [-3.64, 6.88, 30.72], [-7.87, 9.39, 30.72], [-8.21, 4.1, 30.43], [-7.14, 1.33, 30.43], [-1.47, 1.32, 29.84], [-2.37, 4.1, 29.84], [-2.11, 9.31, 29.61], [2.11, 6.96, 29.61], [-6.33, 6.52, 29.51], [-5.18, 9.76, 29.51], [-9.93, 1.83, 28.89], [-5.42, 3.59, 28.89], [-0.0, 8.14, 28.68], [0.24, 4.28, 27.94], [-4.08, 1.14, 27.93], [-4.01, 5.65, 28.38], [-7.51, 10.62, 28.38], [-7.68, 2.71, 28.14], [-1.6, 6.4, 27.8], [1.6, 9.87, 27.8], [-7.45, 8.13, 27.47], [-4.06, 8.15, 27.47], [-7.17, 0.34, 27.46], [-8.19, 5.08, 27.46], [-3.02, 3.82, 26.64], [-0.82, 1.6, 26.64], [1.28, 7.23, 26.42], [-1.28, 9.04, 26.42], [-5.91, 10.36, 26.35], [-5.6, 5.91, 26.35], [-6.04, 2.91, 25.87], [-9.31, 2.51, 25.87]], "largest_force_eV_per_A": 0.021}, "run_times": ["structure search with the learned potential PET-MAD and D3 (268 atoms): 886 s on 16 vCPUs (AMD EPYC).", "r²SCAN+rVV10 potentials and edges of a bulk crystal in our DFT code (3 atoms): 9 s on 16 vCPUs (Intel Xeon).", "HSE06 band edges of a bulk crystal in our DFT code (3 atoms): 5 s on 16 vCPUs (Intel Xeon).", "r²SCAN+rVV10 relaxation of a slab in our DFT code, 3 runs (268 atoms): 7,191 to 16,334 s each on 16 vCPUs (Intel Xeon).", "r²SCAN+rVV10 relaxation of a slab in our DFT code, 8 runs (88 to 268 atoms): 105 to 3,607 s each on 16 vCPUs (AMD EPYC, Intel Xeon).", "r²SCAN+rVV10 single point of a slab in our DFT code, 3 runs (180 to 268 atoms): 277 to 616 s each on 60 vCPUs (AMD EPYC).", "r²SCAN+rVV10 single point of a slab in our DFT code, 5 runs (88 to 268 atoms): 79 to 352 s each on 16 vCPUs (Intel Xeon)."]}